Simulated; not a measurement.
{"reaction": "Nb(N(CH3)2)5 + Al(CH3)3 → Nb(N(CH3)2)4(CH3) + Al(N(CH3)2)(CH3)2", "what": "Exchange of ligands in the gas: N(CH3)2 on Nb changes places with CH3 on the Al of Al(CH3)3.", "about": "One reaction of two uncharged molecules in the gas. The first is a precursor for atomic layer or chemical vapour deposition, a fragment of one or the product of its earlier exchanges, and the other a co-reactant, etchant, by-product or radical that it may meet. Such reactions run where doses overlap, and are only analogues of those on a surface. The reaction was listed by rule, so the same pair may react faster in another way, and its molecules may never have been made. Each is taken as a monomer, though some, such as BH3 and many of Al's, dimerise. Formulas show which atoms are joined, and no multiple bonds.", "method": {"program": "PySCF 2.15.1, in Gaussian basis sets with density fitting. Elements beyond Kr have scalar-relativistic core potentials, and lighter ones no relativity.", "search": "The learned potential OrbMol-v2 searched each molecule's shapes, conformers and spins. It sought the path from random guesses with the bonds half made, and by drawing the free molecules together, and followed each saddle down on both sides. Isomers of one complex are taken to interconvert freely.", "structures": "The lowest few forms of each molecule and the lowest path's saddles were relaxed in ωB97X-D3(BJ), in def2-TZVP with def2-SVP on C and H. So were that path's intermediates, and the reactants' complex and the deepest one where the potential binds them by over 34 kJ/mol, in one whole spin. That functional also gave the harmonic vibrations (by finite differences), the dipoles, the Mayer bond orders and the Hirshfeld charges, whose free atoms are spherical, spin-restricted Hartree–Fock ones.", "energies": "Single points on those structures in def2-TZVPD, with no counterpoise correction. ωB97M-V is the main method, and each molecule has the spin that is lowest in it. Open shells are unrestricted, and so is a singlet saddle, pair's complex or molecule with a partly filled d shell, where ωB97X-D3(BJ) finds that lower. Those states were tested for stability only in that functional, from which the others start. The d⁰ molecules of Cr, Ru and Os were tested too, unless a doubt says otherwise, but are taken as open shells only where all four functionals prefer that by 8 kJ/mol or more, since exact exchange favours it. Other singlet molecules are restricted and untested. r²SCAN has no exact exchange, and usually puts barriers too low. Spin–orbit coupling is left out, but for the levels of free O, OH and halogen atoms, which are from separate first-order PBE0 runs in our DFT code.", "thermal_terms": "Ideal gases at 1 bar, of rigid rotors with unscaled harmonic vibrations, each in one conformer. The entropy of modes under about 100 cm⁻¹ is damped by Grimme's formula. All the methods share these terms.", "rates": "Transition-state theory from the free reactants over each saddle, with Eckart's tunnelling. That is in series with their meeting, as hard spheres 5 Å across, and with the products' parting, by detailed balance with such a meeting (or for a single product, with its falling apart at kT/h). They're forward rates, in the limit of high pressure, with any complex in a steady state. An error of 10 kJ/mol changes one eightfold at 300 °C. The shared entropies' error can be tenfold too, and isn't in the spread."}, "known_errors": ["Against measurements on small molecules, ωB97M-V missed three of our five marks. Its reaction enthalpies are off by 7 kJ/mol on average (8%) in 27 cases with no transition metal, which passed, and by 20 (24%) in 14 with one, which missed. Its 16 rates of abstraction are off threefold on average, which passed. Its 12 other rates are off twentyfold, and their changes between like cases by 106%, which missed. The worst are its only two of transition metals: Ti(NMe2)4 with NH3 is ten million times too slow, for no known reason, and Fe(CO)4 with H2, which changes spin, 20,000 times too fast. Its 20 activation energies are off by 7 kJ/mol (42%), which missed. In that order CCSD(T), which lacks that Ti case, is off by 6%, 16%, elevenfold, eightfold and 21%. Four more cases have no calculated rate. Nearly all the rates are of silanes and germanes, and none is of Mo, W, Ru, Rh or Ir, nor of an exchange between centres, a silylation, an addition to an oxo or a transfer of O.", "In 47 random cases with a rate, most of them small, a separate search from other random starts gave one over ten times higher in 1 (2%), by 300,000 times, and over ten times lower in 2.", "DFT refines only the potential's lowest saddle for a stage, unless that fails. "], "molecules": {"Nb(N(CH3)2)5": {"spin": "singlet", "reacting_bonds": ["Nb–N 2.03 Å, order 0.93"], "charges_e": ["Nb +0.85"], "dipole_D": 0.55, "symmetry_number": 2}, "Al(CH3)3": {"spin": "singlet", "reacting_bonds": ["Al–C 1.96 Å, order 1.05"], "dipole_D": 0.01, "symmetry_number": 6}, "Nb(N(CH3)2)4(CH3)": {"spin": "singlet", "reacting_bonds": ["Nb–C 2.20 Å, order 1.13"], "charges_e": ["Nb +0.82"], "dipole_D": 1.48, "symmetry_number": 1}, "Al(N(CH3)2)(CH3)2": {"spin": "singlet", "reacting_bonds": ["Al–N 1.78 Å, order 1.14"], "charges_e": ["Al +0.57"], "dipole_D": 0.17, "symmetry_number": 2}}, "reaction_enthalpy_at_298_K_kJ_mol": {"ωB97M-V": -11.0, "PW6B95-D3(BJ)": -5.2, "PBE0-D3(BJ)": -10.1, "r²SCAN-D4": -8.6, "range": "5.8 kJ/mol, 66% of their mean size", "signs": "agree"}, "of_which_zero_point_kJ_mol": 2.3, "reaction_entropy_at_298_K_J_mol_K": 21.7, "ωB97M-V_reaction_free_energy_at_1_bar_kJ_mol": {"100 °C": -19.1, "200 °C": -21.2, "300 °C": -23.2, "400 °C": -25.3}, "paths": [{"whole_spin": "singlet", "tries": 224, "path": "The lowest found. A lower one may exist.", "stages": [{"saddle_between": "the reactants' complex and the products' complex, by descents on the potential, whose saddle is like this one", "imaginary_mode_cm-1": "148i", "enthalpy_over_the_free_reactants_at_298_K_kJ_mol": {"ωB97M-V": -34.1, "PW6B95-D3(BJ)": -40.1, "PBE0-D3(BJ)": -20.6, "r²SCAN-D4": -16.2, "range": "23.9 kJ/mol, 86% of their mean size", "signs": "agree"}, "of_which_zero_point_kJ_mol": 22.3, "entropy_at_298_K_J_mol_K": -254.8, "parting": ["Nb–N 2.34 Å, order 0.38", "Al–C 2.31 Å, order 0.44"], "forming": ["Nb–C 2.38 Å, order 0.78", "Al–N 1.92 Å, order 0.60"], "other_bonds_between_the_two": ["Nb–Al 2.92 Å, order 0.14", "N–Al 2.35 Å, order 0.30"], "charge_on_the_first_reactants_atoms_e": 0.25, "structure_Å": "Nb 0.00 0.00 0.00; C -0.28 -1.76 -2.51; H -1.14 -1.08 -2.62; H -0.60 -2.76 -2.82; H 0.50 -1.42 -3.22; N 0.22 -1.75 -1.13; C 1.33 -2.71 -1.03; H 1.99 -2.46 -0.19; H 0.96 -3.74 -0.91; H 1.94 -2.69 -1.95; C 2.81 1.13 0.57; H 3.70 0.51 0.80; H 3.18 2.07 0.13; H 2.31 1.35 1.51; N 1.93 0.42 -0.35; C 2.70 0.04 -1.52; H 3.14 0.93 -2.00; H 3.53 -0.64 -1.26; H 2.08 -0.47 -2.26; C -3.22 -0.86 -0.71; H -2.81 -0.96 -1.72; H -3.83 0.06 -0.68; H -3.91 -1.71 -0.54; N -2.16 -0.84 0.31; C -2.77 -0.46 1.59; H -3.65 -1.08 1.81; H -2.05 -0.60 2.41; H -3.08 0.60 1.58; C -0.15 1.72 -2.48; H -0.80 1.65 -3.37; H 0.75 1.13 -2.68; H 0.16 2.78 -2.37; N -0.85 1.25 -1.30; C -2.09 1.99 -1.12; H -2.56 1.74 -0.16; H -1.89 3.08 -1.12; H -2.81 1.79 -1.93; C -0.06 1.09 3.04; H -0.87 1.69 3.49; H 0.89 1.46 3.46; H -0.19 0.06 3.35; N -0.08 1.24 1.59; C 0.00 2.67 1.29; H -0.92 3.19 1.62; H 0.85 3.13 1.82; H 0.14 2.85 0.22; Al -1.32 -2.57 0.43; C -1.89 -3.49 2.11; H -2.95 -3.77 2.01; H -1.34 -4.44 2.21; H -1.78 -2.96 3.07; C -1.90 -3.92 -0.92; H -2.40 -3.51 -1.81; H -2.62 -4.59 -0.43; H -1.09 -4.57 -1.30; C 0.41 -1.66 1.65; H 0.70 -2.72 1.51; H 1.39 -1.15 1.73; H -0.06 -1.62 2.64"}], "lowest_complexes_found": [{"what": "the products' complex", "enthalpy_over_the_free_reactants_at_298_K_kJ_mol": {"ωB97M-V": -93.8, "PW6B95-D3(BJ)": -90.0, "PBE0-D3(BJ)": -76.3, "r²SCAN-D4": -70.6, "range": "23.2 kJ/mol, 28% of their mean size", "signs": "agree"}, "entropy_at_298_K_J_mol_K": -251.9, "parting": ["Nb–N 2.37 Å, order 0.42", "Al–C 3.38 Å, order 0.00"], "forming": ["Nb–C 2.23 Å, order 1.10", "Al–N 1.94 Å, order 0.62"], "other_bonds_between_the_two": ["N–Al 1.97 Å, order 0.60"], "charge_on_the_first_reactants_atoms_e": 0.26}, {"what": "an intermediate with both the old and the new bonds, off the path that was found", "enthalpy_over_the_free_reactants_at_298_K_kJ_mol": {"ωB97M-V": -80.6, "PW6B95-D3(BJ)": -87.5, "PBE0-D3(BJ)": -72.3, "r²SCAN-D4": -72.8, "range": "15.2 kJ/mol, 19% of their mean size", "signs": "agree"}, "entropy_at_298_K_J_mol_K": -236.7, "parting": ["Nb–N 2.32 Å, order 0.43", "Al–C 2.06 Å, order 0.71"], "forming": ["Nb–C 2.64 Å, order 0.48", "Al–N 1.94 Å, order 0.57"], "other_bonds_between_the_two": ["Nb–H 2.38 Å, order 0.12"], "charge_on_the_first_reactants_atoms_e": 0.25}]}], "rates": {"°C": [100, 200, 300, 400], "log10_rate_constant_cm3_per_molecule_and_s": {"ωB97M-V": [-14.8, -15.4, -15.8, -16.0], "PW6B95-D3(BJ)": [-14.0, -14.8, -15.2, -15.5], "PBE0-D3(BJ)": [-16.7, -16.9, -17.0, -17.1], "r²SCAN-D4": [-17.3, -17.4, -17.4, -17.4], "range": [3.3, 2.6, 2.2, 1.9]}, "ωB97M-V_log10_chance_per_collision": [-5.2, -5.9, -6.3, -6.6], "ωB97M-V_limited_at_300_°C_by": "a saddle", "ωB97M-V_tunnelling_factor_at_the_highest_saddle": [1.0, 1.0, 1.0, 1.0]}, "doubts": ["Some of these results are doubtful; see the notes after them."], "notes_on_the_results": {"doubts": ["Its highest saddle lies below the free reactants in electronic energy, where transition-state theory overstates the rate. No barrier was sought on the way into the complex before it."]}, "run_times": ["search over shapes, conformers and spins, with the learned potential OrbMol-v2, 2 runs (41 to 46 atoms): 183 to 304 s each on 16 vCPUs (AMD EPYC).", "ωB97X-D3(BJ) relaxations and vibrations, and single points in four functionals, in PySCF, 2 runs (41 to 46 atoms): 4,750 to 6,628 s each on 32 vCPUs (AMD EPYC).", "search over shapes, conformers and spins, with the learned potential OrbMol-v2, 2 runs (13 to 18 atoms): 26 to 38 s each on 4 vCPUs (AMD EPYC).", "ωB97X-D3(BJ) relaxations and vibrations, and single points in four functionals, in PySCF (13 atoms): 320 s on 4 vCPUs (AMD EPYC).", "ωB97X-D3(BJ) relaxations and vibrations, and single points in four functionals, in PySCF (18 atoms): 494 s on 8 vCPUs (Intel Xeon).", "search for a reaction's path, with the learned potential OrbMol-v2 (59 atoms): 4,337 s on 16 vCPUs (Intel Xeon).", "a saddle search in PySCF, with no result as it passed its time limit: 60,004 s on 32 vCPUs (AMD EPYC).", "ωB97X-D3(BJ) saddle search and vibrations, and single points in four functionals, in PySCF (59 atoms): 24,038 s on 60 vCPUs (AMD EPYC).", "ωB97X-D3(BJ) relaxation of a complex, its vibrations, and single points in four functionals, in PySCF, 2 runs (59 atoms): 32,504 to 50,340 s each on 32 vCPUs (AMD EPYC).", "search for a reaction's path, with the learned potential OrbMol-v2 (59 atoms): 4,120 s on 32 vCPUs (AMD EPYC)."]}